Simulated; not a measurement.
{"material": "Fd-3m LaPt₂(111) on Fm-3m Ar(111)", "family": "metals on semiconductors and insulators", "design": {"substrate": "Ar", "film": "LaPt2", "fit": 1}, "method": "One abrupt interface between two stoichiometric slabs in vacuum, at 0 K, with the film strained to the substrate. Indices are on the axes of each space group's standard setting. Each crystal was relaxed beforehand in r²SCAN+rVV10 in VASP. The learned potential PET-MAD ranked its faces and endings, and with D3 chose the arrangement, and but for magnetic metals and some other magnets set the film's thinning and inner displacements and each slab's far face, which DFT holds as they are. r²SCAN+rVV10 in our DFT code (PAW, 480 eV, dipole correction) relaxed up to 6 Å on each side of the interface, and the same atoms of each slab alone, for up to three pairs of endings. The values are those of the pair with the highest work of separation less the cost of its two cuts, which is the potential's less what the bare slabs gain in DFT. Band edges are those of the unstrained bulk crystals in HSE06, plus any spin–orbit shift from r²SCAN in VASP, lined up by the atoms' potentials in each slab's middle, and followed to the interface along any field there.", "check_against_measurements": {"summary": "The barriers were compared with published measurements on 249 pairs, whatever face was measured and with a pair's two barriers related by its measured gap, and were 0.45 eV off for electrons and 0.53 for holes (root mean square), with the largest misses on wide gaps. Their differences between two substrates under one metal beat predicting none, though for electrons only narrowly without the gaps of over 5 eV, but those between two metals on one substrate didn't: they were 0.44 eV off against 0.38, though 70% of those measured at 0.2 eV or more had the right sign. The works were compared with those of 62 pairs, mostly from liquid drops on ceramics or glass and then raised by 28% (the median by which the solid metals' calculated surface energies exceed their liquids' measured surface tensions), and were 0.76 J/m² too high on average, most of all on nitrides, SiC and diamond, and their differences were worse than predicting none (1.04 against 0.54 J/m²). The dipole is unchecked. Where two metals' barriers were calculated to differ by 0.65 eV or more, the measured difference was typically a third of that, so a ranking of metals is the calculation's, and may not hold in real contacts. The 25 electron barriers that were calculated at 0.6 eV or less, with 1.5 eV or more for holes, were 0.5 eV too low on average. About a fifth of the library was added after this comparison: most of its magnets, ordered alloys and semimetals, every crystal of over 24 atoms, and those with Pr, Nd or a noble gas. Eleven electron barriers with those metals, seven of them Cr's, were then 0.77 eV off, or 0.43 without Cr on BN, which was 2.2 eV too low. Three more were stopped unfinished.", "properties": {"electron barrier": {"bar": "missed, with an error in a change of substrate of 0.63 eV, against a bar of 0.40 and 1.31 for predicting no change", "least_change_taken_as_resolved": "0.65 eV"}, "hole barrier": {"bar": "missed, with an error in a change of substrate of 0.80 eV, against a bar of 0.40 and 1.71 for predicting no change", "least_change_taken_as_resolved": "0.8 eV"}}, "failed": {"a barrier's change between two metals on one substrate": "an error of 0.44 eV, against a bar of 0.40 and 0.38 for predicting no change", "work of separation": "an error in a change of 1.04 J/m², against a bar of 0.45 and 0.54 for predicting no change"}}, "known_limit": "Against measurements of liquid metals on crystals with a gap, this method's works of separation did worse than predicting no change. They are those of ideal, clean faces, and can be many times the measured ones, above all on diamond, SiC and nitrides. Our DFT code often warns that a k-mesh, which is shifted off Γ, lacks the crystal's symmetry. For 107 bulk crystals with that warning, the HSE06 gaps were within 0.1 eV of VASP's. Its effect on the slabs is untested.", "warnings": ["Nothing tests how far the two crystals would react in time, or whether this interface could be grown. Other faces, endings or oxygen contents can give very different values."], "substrate": {"formula": "Ar", "space_group": "Fm-3m", "lattice_lengths_A": [5.176, 5.176, 5.176], "face": "(111)", "cells_in_the_ending": 1, "outer_planes_before_relaxing": "Ar, Ar at 3.0 Å", "hse06_gap_eV": 10.41, "r2scan_rvv10_gap_without_spin_orbit_coupling_eV": 9.53, "spin_orbit_coupling_included": false, "bare_ionisation_energy_eV": 10.9, "bare_electron_affinity_eV": 0.49}, "film": {"formula": "LaPt2", "space_group": "Fd-3m", "lattice_lengths_A": [7.801, 7.801, 7.801], "face": "(111)", "cells_in_the_ending": 1, "outer_planes_before_relaxing": "Pt, La at 0.6 Å, Pt₃ at 2.3 Å", "on_the_relaxed_bare_face": "each element's outermost atom lies at a depth of 0.0 Å for Pt and 0.2 Å for La", "note": "The lattice lengths are the unstrained crystal's, and the bare levels the strained film's.", "bare_work_function_eV": 3.8}, "fit": "3 cells of LaPt₂(111) on 7 of Ar(111), with [11-2] along [2-31], in 81.2 Å² and 103 atoms; the film is strained by +1.4% and +1.4% in the plane and −1.1% along its normal", "values": {"electron_barrier_eV": 2.73, "hole_barrier_eV": 7.69, "work_of_separation_J_per_m2": 0.14, "shortest_distance_across_A": 3.56, "interface_dipole_eV": 0.58}, "standard_errors": {"electron_barrier_eV": 0.99, "hole_barrier_eV": 0.99, "interface_dipole_eV": 0.28, "shortest_distance_across_A": 0.08}, "definitions": {"electron_barrier_eV": "The substrate's conduction edge less the Fermi level.", "hole_barrier_eV": "The Fermi level less the substrate's valence edge.", "work_of_separation_J_per_m2": "The energy to part the interface into two relaxed slabs, with the film still strained.", "shortest_distance_across_A": "The shortest distance between an atom of the substrate and one of the film.", "interface_dipole_eV": "How far joining raises the film's levels against the substrate's, from where a common vacuum level puts them.", "standard_errors": "Rough allowances for tied endings, a field in a slab, charge in r²SCAN's bands or a semimetal's gap on the k-mesh. They aren't statistical, and leave out the method's own error."}, "search": ["the learned potential PET-MAD, with D3's dispersion, relaxed 48 placings of 3 pairs of endings, and has a work of separation of 0.09 J/m² for this one", "LaPt₂ ends, before relaxing and in one cell of its face, in Pt, La at 0.6 Å, Pt₃ at 2.3 Å"], "other_endings": ["in the same DFT with LaPt₂ ending in La, Pt₃ at 1.7 Å, which ranks 0.00 J/m² behind: electron barrier 0.75 eV, hole barrier 9.66 eV, dipole +1.14 eV and work of separation 0.13 J/m², with a bare work function of 2.38 eV for LaPt₂ and La–Ar nearest across (its joined cell's furthest atom, of Ar, moved 0.34 Å)", "in the same DFT with LaPt₂ ending in La, Pt at 0.6 Å, La at 1.1 Å, Pt₃ at 2.8 Å, which ranks 0.04 J/m² behind: electron barrier 2.39 eV, hole barrier 8.02 eV, dipole +0.57 eV and work of separation 0.15 J/m², with a bare work function of 3.45 eV for LaPt₂ and La–Ar nearest across (its joined cell's furthest atom, of Ar, moved 0.76 Å)", "another pair of endings ties with the first, in this ranking or in the potential's alone, so its values could have come first"], "bonding": "shortest distance across 3.56 Å (La–Ar, the film's atom first); contacts within 1.17 times their covalent radii and 0.7 Å of both atoms' shortest: La–Ar 2.5 per nm² at 3.56–3.63 Å", "structure": {"cell_A": [[-1.83, 9.51, 0.0], [-7.321, -6.34, 0.0], [0.0, 0.0, 48.0]], "symbols": "Ar Ar Ar Ar Ar Ar Ar Ar Ar Ar Ar Ar Ar Ar Ar Ar Ar Ar Ar Ar Ar Ar Ar Ar Ar Ar Ar Ar Ar Ar Ar Ar Ar Ar Ar Ar Ar Ar Ar Ar Ar Ar Ar Ar Ar Ar Ar Ar Ar La Pt Pt Pt La Pt La Pt Pt Pt La Pt La Pt Pt Pt La Pt La Pt Pt Pt La Pt La Pt Pt Pt La Pt La Pt Pt Pt La Pt La Pt Pt Pt La Pt La Pt Pt Pt La Pt La Pt Pt Pt La Pt", "substrate_atoms": 49, "positions_from_the_learned_potential_A": [[-5.52, -3.18, 6.77], [-3.7, -2.13, 9.86], [-5.49, -1.06, 13.0], [-5.49, -3.17, 15.99], [-3.66, -2.11, 18.97], [-5.33, -0.77, 22.07], [-5.41, -2.95, 24.79], [-7.35, -0.01, 6.77], [-5.53, 1.04, 9.86], [-7.32, 2.11, 13.0], [-7.32, 0.0, 15.99], [-5.49, 1.06, 18.97], [-7.28, 2.28, 22.27], [-7.03, 0.21, 25.31], [-3.69, -0.01, 6.77], [-1.87, 1.04, 9.86], [-3.66, 2.11, 13.0], [-3.66, 0.0, 15.99], [-1.83, 1.06, 18.97], [-3.46, 2.25, 22.67], [-3.42, 0.01, 25.96], [-5.52, 3.16, 6.77], [-3.7, 4.21, 9.86], [-5.49, 5.28, 13.0], [-5.49, 3.17, 15.99], [-3.66, 4.23, 18.97], [-5.35, 5.3, 21.96], [-5.49, 3.46, 25.32], [-0.03, -0.01, 6.77], [-7.36, 4.21, 9.86], [-7.32, -4.23, 13.0], [0.0, 0.0, 15.99], [-7.32, 4.23, 18.97], [-7.23, -4.1, 22.0], [-7.23, -6.03, 25.3], [-1.86, 3.16, 6.77], [-7.36, -2.13, 9.86], [-1.83, 5.28, 13.0], [-1.83, 3.17, 15.99], [-7.32, -2.11, 18.97], [-1.66, 5.4, 22.11], [-1.64, 3.57, 25.57], [-3.69, 6.33, 6.77], [-1.87, 7.38, 9.86], [-1.83, -1.06, 13.0], [-3.66, 6.34, 15.99], [-1.83, 7.4, 18.97], [-1.76, -0.9, 22.03], [-3.59, 6.56, 24.88], [-0.64, 1.02, 41.23], [-4.3, -2.16, 39.76], [-3.36, 0.5, 39.76], [-3.35, 7.86, 39.75], [-0.63, 1.01, 37.99], [-3.07, -1.1, 37.54], [-3.68, 2.07, 37.0], [-1.84, -0.05, 35.32], [-0.93, 2.6, 35.32], [-4.59, -0.58, 35.31], [-3.69, 2.09, 33.65], [-0.63, 1.01, 33.1], [-3.08, -1.04, 32.47], [-6.72, -4.28, 30.9], [-2.16, 8.92, 30.9], [-2.15, 1.55, 30.91], [-2.98, -1.56, 28.93], [-3.71, 2.29, 28.73], [-4.3, 5.24, 41.23], [-7.96, 2.06, 39.76], [-7.02, 4.73, 39.76], [-5.18, 2.58, 39.75], [-4.29, 5.24, 37.99], [-6.73, 3.12, 37.54], [-5.51, -3.22, 37.0], [-5.5, 4.18, 35.32], [-4.59, 6.82, 35.32], [-8.25, 3.65, 35.31], [-5.5, -3.23, 33.65], [-4.29, 5.23, 33.14], [-6.78, 3.08, 32.44], [-3.06, 6.3, 31.0], [-3.98, 3.65, 31.0], [-5.82, 5.77, 30.99], [-6.34, 3.52, 28.89], [-5.33, -3.24, 28.7], [-6.13, -0.04, 41.23], [-2.47, 3.12, 39.76], [-1.53, 5.79, 39.76], [-7.01, -2.71, 39.75], [-6.12, -0.04, 37.99], [-1.24, 4.18, 37.54], [-1.85, 7.35, 37.0], [-7.33, -1.11, 35.32], [-6.42, 1.54, 35.32], [-2.76, 4.71, 35.31], [-1.86, 7.34, 33.65], [-6.12, -0.05, 33.1], [-1.18, 4.16, 32.46], [-4.89, 1.01, 30.91], [-5.8, -1.63, 30.91], [-7.66, 0.47, 30.91], [-1.63, 4.33, 28.91], [-2.01, 7.21, 28.71]], "relaxed_positions_A": [[-5.52, -3.18, 6.77], [-3.7, -2.13, 9.86], [-5.49, -1.06, 13.0], [-5.49, -3.17, 15.99], [-3.66, -2.11, 18.97], [-5.36, -0.86, 22.01], [-5.41, -2.94, 24.83], [-7.35, -0.01, 6.77], [-5.53, 1.04, 9.86], [-7.32, 2.11, 13.0], [-7.32, 0.0, 15.99], [-5.49, 1.06, 18.97], [-7.24, 2.25, 22.19], [-7.08, 0.26, 25.31], [-3.69, -0.01, 6.77], [-1.87, 1.04, 9.86], [-3.66, 2.11, 13.0], [-3.66, 0.0, 15.99], [-1.83, 1.06, 18.97], [-3.51, 2.23, 22.53], [-3.49, 0.0, 25.72], [-5.52, 3.16, 6.77], [-3.7, 4.21, 9.86], [-5.49, 5.28, 13.0], [-5.49, 3.17, 15.99], [-3.66, 4.23, 18.97], [-5.37, 5.36, 21.99], [-5.49, 3.47, 25.27], [-0.03, -0.01, 6.77], [-7.36, 4.21, 9.86], [-7.32, -4.23, 13.0], [0.0, 0.0, 15.99], [-7.32, 4.23, 18.97], [-7.24, -4.12, 22.02], [-7.26, -6.07, 25.32], [-1.86, 3.16, 6.77], [-7.36, -2.13, 9.86], [-1.83, 5.28, 13.0], [-1.83, 3.17, 15.99], [-7.32, -2.11, 18.97], [-1.68, 5.38, 22.1], [-1.61, 3.52, 25.49], [-3.69, 6.33, 6.77], [-1.87, 7.38, 9.86], [-1.83, -1.06, 13.0], [-3.66, 6.34, 15.99], [-1.83, 7.4, 18.97], [-1.74, -0.92, 22.05], [-3.56, 6.5, 24.94], [-0.64, 1.02, 41.2], [-4.3, -2.16, 39.73], [-3.36, 0.5, 39.73], [-3.35, 7.86, 39.73], [-0.63, 1.02, 37.96], [-3.07, -1.1, 37.51], [-3.68, 2.07, 36.97], [-1.84, -0.05, 35.29], [-0.93, 2.6, 35.29], [-4.59, -0.58, 35.28], [-3.68, 2.08, 33.62], [-0.63, 1.02, 33.06], [-3.08, -1.04, 32.43], [-6.72, -4.27, 30.88], [-2.14, 8.93, 30.88], [-2.15, 1.55, 30.88], [-2.98, -1.57, 28.95], [-3.73, 2.31, 28.71], [-4.3, 5.24, 41.2], [-7.96, 2.06, 39.73], [-7.02, 4.73, 39.73], [-5.18, 2.58, 39.73], [-4.29, 5.24, 37.96], [-6.73, 3.13, 37.51], [-5.51, -3.21, 36.97], [-5.5, 4.18, 35.29], [-4.59, 6.83, 35.29], [-8.25, 3.65, 35.28], [-5.49, -3.22, 33.62], [-4.28, 5.23, 33.12], [-6.78, 3.08, 32.43], [-3.06, 6.31, 30.99], [-3.98, 3.65, 30.99], [-5.82, 5.77, 30.99], [-6.38, 3.47, 28.94], [-5.3, -3.28, 28.7], [-6.13, -0.04, 41.2], [-2.47, 3.12, 39.73], [-1.53, 5.79, 39.73], [-7.01, -2.7, 39.73], [-6.12, -0.04, 37.96], [-1.24, 4.18, 37.51], [-1.85, 7.35, 36.97], [-7.33, -1.1, 35.29], [-6.42, 1.54, 35.29], [-2.76, 4.71, 35.28], [-1.86, 7.34, 33.62], [-6.12, -0.04, 33.06], [-1.17, 4.16, 32.44], [-4.89, 1.02, 30.89], [-5.82, -1.64, 30.88], [-7.65, 0.48, 30.88], [-1.66, 4.35, 28.95], [-2.02, 7.19, 28.69]], "largest_force_eV_per_A": 0.024}, "run_times": ["structure search with the learned potential PET-MAD and D3 (103 atoms): 266 s on 16 vCPUs (AMD EPYC).", "r²SCAN+rVV10 potentials and edges of a bulk crystal in our DFT code (1 atoms): 9 s on 16 vCPUs (Intel Xeon).", "HSE06 band edges of a bulk crystal in our DFT code (1 atoms): 5 s on 16 vCPUs (AMD EPYC).", "r²SCAN+rVV10 relaxation of a slab in our DFT code, 4 runs (49 to 103 atoms): 42 to 470 s each on 16 vCPUs (AMD EPYC).", "r²SCAN+rVV10 single point of a slab in our DFT code, 4 runs (49 to 103 atoms): 103 to 392 s each on 16 vCPUs (AMD EPYC, Intel Xeon).", "r²SCAN+rVV10 relaxation of a slab in our DFT code, 3 runs (54 to 103 atoms): 135 to 1,073 s each on 16 vCPUs (AMD EPYC, Intel Xeon).", "r²SCAN+rVV10 single point of a slab in our DFT code, 3 runs (54 to 103 atoms): 203 to 1,571 s each on 16 vCPUs (AMD EPYC)."]}